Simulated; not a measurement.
{"series": "O at the Σ11 (113)[1-10] symmetric tilt boundary of fcc metals", "what_changes": "the host", "about": "These values are gathered from the members' own records, and the series may have further members that aren't given here. A pair of members is compared in the methods that have both. The methods disagree on it if two put it in opposite orders, each by more than any stated margin, and it's otherwise too close to tell if one is within that margin. Signs are counted likewise. A percentage is null where the mean size is within the margin. Agreement between methods doesn't show that they're right.", "quantities": [{"quantity": "segregation energy, in eV: the guest's lowest form at the boundary less its lowest in the bulk, so negative where it's bound", "methods_and_checks": ["r²SCAN relaxations, from a learned potential's search, with the other methods as single points on those structures, scaled to their own lattices. They're at 0 K, with one guest in a small periodic cell. In our tests on 14 cases in metals, twice the area moved the lowest segregation energy by 0.04 eV on average (6% of the mean size, and at most 0.20 eV), and the change in the work of separation by 0.05 eV on average (5% of the mean size, and at most 0.39 eV). Harder searches on other potentials found a form over 0.05 eV lower, in the bulk or at the boundary, in none of 40 random cases, and on the faces in 1 of 40. This sort missed its lab check, of segregation energies in metals. Differences between guests' enthalpies in one metal were off by 0.43 eV, or 139% of their measured size. The median of three of our higher-energy boundaries stood for a polycrystal. Ours is the lowest site's energy at 0 K, while a measurement is made hot, and averages over many sites."], "members": [{"member": "Al", "r²SCAN": -0.11, "PBEsol": -0.09, "RPBE": -0.09}, {"member": "Cu", "r²SCAN": -0.69, "PBEsol": -0.74, "RPBE": -0.58}, {"member": "Rh", "r²SCAN": -0.64, "PBEsol": -0.71, "RPBE": -0.55}, {"member": "Ag", "r²SCAN": -0.47, "PBEsol": -0.63, "RPBE": -0.4}, {"member": "Ir", "r²SCAN": -0.61, "PBEsol": -0.71, "RPBE": -0.64}, {"member": "Au", "r²SCAN": -0.32, "PBEsol": -0.46, "RPBE": -0.25}], "agreement": {"margin": 0.05, "all methods": {"on_each_member's_sign": {"agree": 6, "disagree": 0}, "on_each_pair's_order": {"agree": 12, "disagree": 1, "too_close_to_tell": 2}}, "PBEsol against r²SCAN": {"on_each_member's_sign": {"agree": 6, "disagree": 0}, "on_each_pair's_order": {"agree": 12, "disagree": 0, "too_close_to_tell": 3}, "mean_difference": -0.0833, "mean_absolute_difference_as_percent_of_the_mean_size": 19.0, "mean_absolute_difference_in_changes_between_members_as_percent_of_their_mean_size": 30.0}, "RPBE against r²SCAN": {"on_each_member's_sign": {"agree": 6, "disagree": 0}, "on_each_pair's_order": {"agree": 12, "disagree": 1, "too_close_to_tell": 2}, "mean_difference": 0.055, "mean_absolute_difference_as_percent_of_the_mean_size": 13.7, "mean_absolute_difference_in_changes_between_members_as_percent_of_their_mean_size": 22.8}}}, {"quantity": "change in the ideal work of separation, in eV for each guest, when the boundary is parted into two free faces, with the guest in its lowest form on or just under either face", "methods_and_checks": ["r²SCAN relaxations, from a learned potential's search, with the other methods as single points on those structures, scaled to their own lattices. They're at 0 K, with one guest in a small periodic cell. In our tests on 14 cases in metals, twice the area moved the lowest segregation energy by 0.04 eV on average (6% of the mean size, and at most 0.20 eV), and the change in the work of separation by 0.05 eV on average (5% of the mean size, and at most 0.39 eV). Harder searches on other potentials found a form over 0.05 eV lower, in the bulk or at the boundary, in none of 40 random cases, and on the faces in 1 of 40. This sort passed its lab check, of the sign of a guest's effect on cohesion in metals. Most of those measurements are loose, and the size of the change is unchecked."], "members": [{"member": "Al", "r²SCAN": -0.45, "PBEsol": -0.39, "RPBE": -0.47}, {"member": "Cu", "r²SCAN": -1.25, "PBEsol": -1.33, "RPBE": -1.21}, {"member": "Rh", "r²SCAN": -2.71, "PBEsol": -3.0, "RPBE": -2.91}, {"member": "Ag", "r²SCAN": -0.41, "PBEsol": -0.58, "RPBE": -0.44}, {"member": "Ir", "r²SCAN": -3.75, "PBEsol": -3.99, "RPBE": -3.73}, {"member": "Au", "r²SCAN": -0.87, "PBEsol": -1.2, "RPBE": -1.01}], "agreement": {"margin": 0.05, "all methods": {"on_each_member's_sign": {"agree": 6, "disagree": 0}, "on_each_pair's_order": {"agree": 14, "disagree": 0, "too_close_to_tell": 1}}, "PBEsol against r²SCAN": {"on_each_member's_sign": {"agree": 6, "disagree": 0}, "on_each_pair's_order": {"agree": 14, "disagree": 0, "too_close_to_tell": 1}, "mean_difference": -0.175, "mean_absolute_difference_as_percent_of_the_mean_size": 12.4, "mean_absolute_difference_in_changes_between_members_as_percent_of_their_mean_size": 11.1}, "RPBE against r²SCAN": {"on_each_member's_sign": {"agree": 6, "disagree": 0}, "on_each_pair's_order": {"agree": 14, "disagree": 0, "too_close_to_tell": 1}, "mean_difference": -0.055, "mean_absolute_difference_as_percent_of_the_mean_size": 4.8, "mean_absolute_difference_in_changes_between_members_as_percent_of_their_mean_size": 7.1}}}]}